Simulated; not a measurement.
{"material": "amorphous As₄₆Si₁₀Se₂₂.₄S₂₁.₆", "family": "chalcogenide glasses", "design": {"Ge": 0, "As": 46, "Sb": 0, "Si": 10, "Ga": 0, "chalcogens": {"Se": 51, "S": 49}}, "nominal_atomic_percent": {"As": 46, "Si": 10, "Se": 22.44, "S": 21.56}, "method": "One small cell of this glass, which a learned potential quenched from the melt. r²SCAN-D3 in the DFT code relaxed the atoms without spin, in a cell whose volume the potential had set, and HSE06 was run on the result. A gap lies between a cell's highest filled and lowest empty levels at Γ. The gap without tail states leaves about four orbitals per hundred atoms out of each band. The formation energy is from the elements' crystals, with no correction. The quench is many orders of magnitude faster than any real melt's, and the glass has no hydrogen or pores, so a deposited film may be denser or lighter. This composition may crystallise or unmix when it is really melted. In tests r²SCAN-D3 lowered the potential's resting cells by 20 to 75 meV/atom, so the potential's structures are approximate.", "check_against_measurements": "None of these values has been checked against measurements.", "atoms_in_the_cell": {"As": 38, "S": 17, "Se": 18, "Si": 8}, "shows_crystalline_order": false, "formation_energy_ev_per_atom": -0.138, "r2scan_gap_ev": 0.788, "r2scan_gap_without_tail_states_ev": 1.781, "hse06_gap_ev": 1.23, "hse06_gap_without_tail_states_ev": 2.254, "relaxation": {"converged": true, "steps": 42, "energy_change_ev": -2.38, "largest_force_left_ev_per_angstrom": 0.03}, "structure_from_the_learned_potential": {"cubic_cell_side_angstrom": 13.343, "positions_angstrom": {"As": [[5.966, 7.971, 7.185], [6.022, 0.625, 2.508], [4.339, 3.99, 12.445], [2.512, 7.821, 0.218], [12.051, 12.271, 5.546], [2.785, 0.577, 12.974], [2.447, 9.68, 9.183], [2.583, 3.606, 4.906], [0.092, 11.024, 8.3], [3.935, 0.51, 5.249], [5.666, 6.057, 12.311], [5.603, 6.294, 1.491], [10.444, 6.244, 6.046], [6.026, 12.304, 12.565], [0.813, 10.991, 5.91], [11.881, 9.123, 7.777], [13.237, 8.678, 5.733], [6.183, 2.332, 12.822], [8.289, 12.682, 9.368], [13.06, 8.244, 2.366], [1.808, 5.597, 1.148], [2.022, 2.847, 7.278], [3.329, 11.866, 3.894], [4.17, 10.962, 7.917], [1.644, 6.706, 3.355], [7.114, 1.346, 4.593], [7.05, 3.654, 3.347], [3.943, 4.422, 1.513], [9.229, 0.266, 3.922], [0.598, 10.462, 1.32], [5.544, 11.569, 2.791], [8.882, 2.981, 1.806], [5.959, 9.622, 9.052], [3.957, 9.154, 6.193], [5.98, 13.203, 10.208], [8.347, 0.52, 1.617], [6.053, 13.102, 6.307], [6.601, 11.074, 4.974]], "S": [[12.379, 11.947, 2.091], [6.694, 1.964, 10.65], [0.542, 3.615, 11.734], [8.746, 11.432, 4.332], [2.355, 8.202, 7.499], [9.572, 6.382, 8.154], [7.884, 3.766, 13.255], [10.868, 5.504, 11.262], [9.792, 10.188, 0.928], [8.427, 6.627, 5.021], [9.925, 8.705, 11.399], [11.903, 12.71, 7.743], [3.99, 3.225, 8.291], [11.065, 1.976, 11.656], [5.086, 6.374, 8.509], [4.074, 5.294, 5.333], [12.031, 3.887, 8.714]], "Se": [[13.05, 10.002, 12.468], [11.695, 7.002, 0.816], [0.637, 13.31, 12.157], [7.064, 3.768, 7.079], [2.435, 0.243, 2.183], [10.343, 3.863, 5.524], [13.045, 1.002, 4.718], [8.074, 10.513, 8.364], [12.695, 2.253, 1.562], [6.651, 9.98, 12.364], [12.986, 7.399, 9.031], [11.522, 8.934, 4.068], [3.691, 11.751, 12.51], [2.489, 0.444, 7.154], [9.451, 12.401, 11.504], [0.566, 4.934, 4.566], [4.284, 8.262, 1.79], [3.706, 7.23, 11.562]], "Si": [[12.955, 1.928, 12.664], [11.945, 3.726, 10.84], [11.318, 5.844, 9.203], [11.142, 8.961, 13.143], [4.982, 4.725, 7.172], [8.194, 4.525, 5.223], [8.886, 10.34, 12.319], [0.148, 0.354, 2.576]]}}, "structure_relaxed_by_dft": {"cubic_cell_side_angstrom": 13.343, "positions_angstrom": {"As": [[6.258, 8.536, 6.506], [6.219, 0.074, 2.283], [4.015, 4.028, 12.391], [2.781, 8.054, 0.346], [12.267, 12.407, 5.739], [2.716, 0.544, 12.88], [2.545, 9.645, 9.252], [2.644, 3.665, 4.608], [0.598, 11.109, 8.751], [4.182, 0.375, 5.126], [5.594, 5.935, 12.206], [5.642, 6.028, 1.373], [10.498, 5.824, 5.813], [5.921, 12.269, 12.591], [1.121, 11.112, 6.351], [12.281, 9.398, 8.065], [0.587, 8.652, 6.351], [5.659, 2.196, 12.762], [8.38, 12.862, 9.672], [12.774, 8.206, 2.73], [1.75, 5.942, 1.062], [2.046, 2.968, 6.978], [3.739, 11.405, 4.186], [4.161, 10.993, 7.841], [1.549, 6.89, 3.373], [7.209, 1.039, 4.334], [6.778, 3.259, 3.44], [3.687, 4.486, 1.485], [9.545, 0.342, 3.95], [0.49, 10.296, 1.48], [5.938, 11.123, 3.091], [8.585, 2.836, 1.727], [6.143, 9.658, 8.724], [3.952, 9.527, 5.892], [5.954, 12.974, 10.193], [8.637, 0.335, 1.589], [6.29, 13.299, 6.319], [7.043, 11.166, 5.258]], "S": [[12.429, 11.801, 2.381], [5.78, 1.871, 10.524], [0.31, 3.631, 11.886], [9.185, 11.602, 4.732], [2.181, 7.951, 7.821], [9.763, 6.584, 7.864], [7.605, 3.36, 13.12], [10.527, 5.277, 11.082], [9.582, 10.111, 1.137], [8.498, 6.242, 4.816], [9.661, 8.547, 11.649], [11.708, 13.284, 7.552], [3.407, 4.259, 8.231], [11.115, 1.811, 11.035], [5.527, 6.82, 7.927], [4.122, 5.389, 4.975], [12.411, 4.309, 8.631]], "Se": [[12.846, 9.826, 12.71], [11.522, 6.917, 1.113], [0.635, 13.269, 11.883], [6.686, 3.609, 7.01], [2.299, 0.624, 1.926], [10.061, 3.372, 5.758], [0.095, 1.076, 4.56], [8.229, 10.878, 8.364], [12.079, 1.836, 1.269], [6.534, 9.974, 12.252], [12.652, 7.787, 9.816], [11.399, 8.88, 4.362], [3.583, 11.654, 12.59], [2.951, 0.715, 7.152], [9.498, 12.288, 11.755], [0.564, 4.981, 4.448], [4.668, 8.106, 1.814], [3.841, 7.472, 11.646]], "Si": [[12.749, 1.769, 12.419], [11.922, 3.74, 10.623], [11.305, 6.066, 9.233], [10.893, 8.819, 0.028], [4.899, 5.052, 6.939], [8.024, 4.202, 5.238], [8.755, 10.289, 12.504], [0.095, 0.367, 2.435]]}}, "run_times": ["a learned potential's quench at 0.5 K/ps in LAMMPS, 4 melts to a run, 4 runs (399 to 401 atoms): 4,783 to 6,299 s each on 4 vCPUs (AMD EPYC).", "a learned potential's quench of 6 small cells in LAMMPS (79 atoms): 296 s on 4 vCPUs (AMD EPYC).", "r²SCAN-D3 relaxation, 6 runs (79 to 82 atoms): 104 to 1,209 s each on 16 vCPUs (Intel Xeon).", "r²SCAN-D3 single point, 6 runs (79 to 82 atoms): 9 to 30 s each on 16 vCPUs (AMD EPYC, Intel Xeon).", "HSE06 single point, 6 runs (79 to 82 atoms): 37 to 75 s each on 16 vCPUs (Intel Xeon)."]}